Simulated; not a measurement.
{"series": "Pairs of Sb on a site of Sn with a defect on a site of Sn in rutile SnO2, at the charge +1", "what_changes": "the partner", "about": "These values are gathered from the members' own records, and the series may have further members that aren't given here. A pair of members is compared in the methods that have both. The methods disagree on it if two put it in opposite orders, each by more than any stated margin, and it's otherwise too close to tell if one is within that margin. Signs are counted likewise. A percentage is null where the mean size is within the margin. Agreement between methods doesn't show that they're right.", "quantities": [{"quantity": "the relaxation volume with the Fermi level tied to the conduction band's edge, in Å³", "methods_and_checks": ["Plane-wave PAW DFT, from supercells' stresses, with each method on its own lattice. Against measurements, and as a share of their mean size, HSE06 missed the volumes of 12 dopants in Si, Ge, GaAs and diamond by 20% on average, the pressure shifts of 16 levels in Si, Ge, GaAs and InP by 19%, and the traceless dipoles of 6 defects in Si and diamond by 26%, with every clear sign right. Most of those levels' shifts are largely the band's own. No other host was checked, and so no oxide or nitride."], "members": [{"member": "Al on a site of Sn", "HSE06": -0.9, "DD-r²SCAN": -0.8, "HSEsol": -1.1}, {"member": "Ga on a site of Sn", "HSE06": 2.7, "DD-r²SCAN": 2.5, "HSEsol": 2.3}, {"member": "In on a site of Sn", "HSE06": 11.1, "DD-r²SCAN": 10.8, "HSEsol": 10.6}, {"member": "Zn on a site of Sn", "HSE06": 8.6, "DD-r²SCAN": 8.1, "HSEsol": 7.7}], "agreement": {"margin": 0.7, "all methods": {"on_each_member's_sign": {"agree": 4, "disagree": 0}, "on_each_pair's_order": {"agree": 6, "disagree": 0}}, "DD-r²SCAN against HSE06": {"on_each_member's_sign": {"agree": 4, "disagree": 0}, "on_each_pair's_order": {"agree": 6, "disagree": 0}, "mean_difference": -0.225, "mean_absolute_difference_as_percent_of_the_mean_size": 4.7, "mean_absolute_difference_in_changes_between_members_as_percent_of_their_mean_size": 4.5}, "HSEsol against HSE06": {"on_each_member's_sign": {"agree": 4, "disagree": 0}, "on_each_pair's_order": {"agree": 6, "disagree": 0}, "mean_difference": -0.5, "mean_absolute_difference_as_percent_of_the_mean_size": 8.6, "mean_absolute_difference_in_changes_between_members_as_percent_of_their_mean_size": 5.3}}}]}